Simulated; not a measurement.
{"series": "Diffusion of Ge in place of Si, with one Si vacancy, along grain boundaries of NiSi (MnP type)", "what_changes": "the boundary", "about": "These values are gathered from the members' own records, and the series may have further members that aren't given here. A pair of members is compared in the methods that have both. The methods disagree on it if two put it in opposite orders, each by more than any stated margin, and it's otherwise too close to tell if one is within that margin. Signs are counted likewise. A percentage is null where the mean size is within the margin. Agreement between methods doesn't show that they're right.", "quantities": [{"quantity": "migration barrier in the easiest direction, in eV", "methods_and_checks": ["r²SCAN forms and saddles in the DFT code, from a learned potential's search, with the other methods as single points on those structures, scaled to their own lattices. They're at 0 K, with one defect in a small periodic cell. Each migration barrier counts from the lowest state in its own cell, so a boundary that binds the mover can have a higher one than the crystal and still carry more. A migration barrier leaves out the cost of forming the defect. Antisites weren't sought beside a guest, while one of the host's own defects stands for any small group that was found with that atom less or more. Too few measurements could be compared to pass or fail our migration barriers in conducting compounds. The mean error of r²SCAN was 1.56 eV for 3 loosely measured activation energies of guests in films of TiN (205% of their size, with all of ours too high). Such measurements disagree widely, and a film may have open gaps between its grains."], "members": [{"member": "(011) twin boundary", "r²SCAN": 1.38, "PBEsol": 1.4, "RPBE": 1.26}, {"member": "(101) twin boundary", "r²SCAN": 1.1, "PBEsol": 1.15, "RPBE": 1.03}, {"member": "(110) twin boundary", "r²SCAN": 1.78, "PBEsol": 1.82, "RPBE": 1.64}], "agreement": {"margin": 0.05, "all methods": {"on_each_member's_sign": {"agree": 3, "disagree": 0}, "on_each_pair's_order": {"agree": 3, "disagree": 0}}, "PBEsol against r²SCAN": {"on_each_member's_sign": {"agree": 3, "disagree": 0}, "on_each_pair's_order": {"agree": 3, "disagree": 0}, "mean_difference": 0.0367, "mean_absolute_difference_as_percent_of_the_mean_size": 2.6, "mean_absolute_difference_in_changes_between_members_as_percent_of_their_mean_size": 4.4}, "RPBE against r²SCAN": {"on_each_member's_sign": {"agree": 3, "disagree": 0}, "on_each_pair's_order": {"agree": 3, "disagree": 0}, "mean_difference": -0.11, "mean_absolute_difference_as_percent_of_the_mean_size": 7.7, "mean_absolute_difference_in_changes_between_members_as_percent_of_their_mean_size": 10.3}}}, {"quantity": "segregation energy of the lowest state, in eV (negative where it's bound)", "methods_and_checks": ["r²SCAN forms and saddles in the DFT code, from a learned potential's search, with the other methods as single points on those structures, scaled to their own lattices. They're at 0 K, with one defect in a small periodic cell. Each migration barrier counts from the lowest state in its own cell, so a boundary that binds the mover can have a higher one than the crystal and still carry more. A migration barrier leaves out the cost of forming the defect. Antisites weren't sought beside a guest, while one of the host's own defects stands for any small group that was found with that atom less or more. Too few measurements could be compared to pass or fail our migration barriers in conducting compounds. The mean error of r²SCAN was 1.56 eV for 3 loosely measured activation energies of guests in films of TiN (205% of their size, with all of ours too high). Such measurements disagree widely, and a film may have open gaps between its grains. "], "members": [{"member": "(011) twin boundary", "r²SCAN": -0.24, "PBEsol": -0.27, "RPBE": -0.22}, {"member": "(101) twin boundary", "r²SCAN": 0.05, "PBEsol": 0.08, "RPBE": 0.03}, {"member": "(110) twin boundary", "r²SCAN": -0.71, "PBEsol": -0.76, "RPBE": -0.66}], "agreement": {"margin": 0.05, "all methods": {"on_each_member's_sign": {"agree": 2, "disagree": 0, "too_close_to_tell": 1}, "on_each_pair's_order": {"agree": 3, "disagree": 0}}, "PBEsol against r²SCAN": {"on_each_member's_sign": {"agree": 2, "disagree": 0, "too_close_to_tell": 1}, "on_each_pair's_order": {"agree": 3, "disagree": 0}, "mean_difference": -0.0167, "mean_absolute_difference_as_percent_of_the_mean_size": 11.0, "mean_absolute_difference_in_changes_between_members_as_percent_of_their_mean_size": 10.5}, "RPBE against r²SCAN": {"on_each_member's_sign": {"agree": 2, "disagree": 0, "too_close_to_tell": 1}, "on_each_pair's_order": {"agree": 3, "disagree": 0}, "mean_difference": 0.0167, "mean_absolute_difference_as_percent_of_the_mean_size": 9.0, "mean_absolute_difference_in_changes_between_members_as_percent_of_their_mean_size": 9.2}}}, {"quantity": "migration barrier in the easiest direction less the perfect crystal's, in eV", "methods_and_checks": ["r²SCAN forms and saddles in the DFT code, from a learned potential's search, with the other methods as single points on those structures, scaled to their own lattices. They're at 0 K, with one defect in a small periodic cell. Each migration barrier counts from the lowest state in its own cell, so a boundary that binds the mover can have a higher one than the crystal and still carry more. A migration barrier leaves out the cost of forming the defect. Antisites weren't sought beside a guest, while one of the host's own defects stands for any small group that was found with that atom less or more. Too few measurements could be compared to pass or fail our migration barriers in conducting compounds. The mean error of r²SCAN was 1.56 eV for 3 loosely measured activation energies of guests in films of TiN (205% of their size, with all of ours too high). Such measurements disagree widely, and a film may have open gaps between its grains."], "members": [{"member": "(011) twin boundary", "r²SCAN": -0.1, "PBEsol": -0.19, "RPBE": -0.12}, {"member": "(101) twin boundary", "r²SCAN": -0.39, "PBEsol": -0.43, "RPBE": -0.35}, {"member": "(110) twin boundary", "r²SCAN": 0.29, "PBEsol": 0.24, "RPBE": 0.26}], "agreement": {"margin": 0.05, "all methods": {"on_each_member's_sign": {"agree": 3, "disagree": 0}, "on_each_pair's_order": {"agree": 3, "disagree": 0}}, "PBEsol against r²SCAN": {"on_each_member's_sign": {"agree": 3, "disagree": 0}, "on_each_pair's_order": {"agree": 3, "disagree": 0}, "mean_difference": -0.06, "mean_absolute_difference_as_percent_of_the_mean_size": 23.1, "mean_absolute_difference_in_changes_between_members_as_percent_of_their_mean_size": 7.4}, "RPBE against r²SCAN": {"on_each_member's_sign": {"agree": 3, "disagree": 0}, "on_each_pair's_order": {"agree": 3, "disagree": 0}, "mean_difference": -0.00333, "mean_absolute_difference_as_percent_of_the_mean_size": 11.5, "mean_absolute_difference_in_changes_between_members_as_percent_of_their_mean_size": 10.3}}}, {"quantity": "activation energy of that mover's dilute flux in the easiest direction less the perfect crystal's, in eV (with the segregation energy counted)", "methods_and_checks": ["r²SCAN forms and saddles in the DFT code, from a learned potential's search, with the other methods as single points on those structures, scaled to their own lattices. They're at 0 K, with one defect in a small periodic cell. Each migration barrier counts from the lowest state in its own cell, so a boundary that binds the mover can have a higher one than the crystal and still carry more. A migration barrier leaves out the cost of forming the defect. Antisites weren't sought beside a guest, while one of the host's own defects stands for any small group that was found with that atom less or more. Too few measurements could be compared to pass or fail our migration barriers in conducting compounds. The mean error of r²SCAN was 1.56 eV for 3 loosely measured activation energies of guests in films of TiN (205% of their size, with all of ours too high). Such measurements disagree widely, and a film may have open gaps between its grains. "], "members": [{"member": "(011) twin boundary", "r²SCAN": -0.34, "PBEsol": -0.45, "RPBE": -0.34}, {"member": "(101) twin boundary", "r²SCAN": -0.34, "PBEsol": -0.35, "RPBE": -0.31}, {"member": "(110) twin boundary", "r²SCAN": -0.42, "PBEsol": -0.52, "RPBE": -0.4}], "agreement": {"margin": 0.05, "all methods": {"on_each_member's_sign": {"agree": 3, "disagree": 0}, "on_each_pair's_order": {"agree": 2, "disagree": 0, "too_close_to_tell": 1}}, "PBEsol against r²SCAN": {"on_each_member's_sign": {"agree": 3, "disagree": 0}, "on_each_pair's_order": {"agree": 2, "disagree": 0, "too_close_to_tell": 1}, "mean_difference": -0.0733, "mean_absolute_difference_as_percent_of_the_mean_size": 20.0, "mean_absolute_difference_in_changes_between_members_as_percent_of_their_mean_size": 125.0}, "RPBE against r²SCAN": {"on_each_member's_sign": {"agree": 3, "disagree": 0}, "on_each_pair's_order": {"agree": 2, "disagree": 0, "too_close_to_tell": 1}, "mean_difference": 0.0167, "mean_absolute_difference_as_percent_of_the_mean_size": 4.5, "mean_absolute_difference_in_changes_between_members_as_percent_of_their_mean_size": 37.5}}}]}